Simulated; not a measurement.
{"reaction": "IrCl(CO)3 + AlH(CH3)2 → IrH(CO)3 + Al(CH3)2Cl", "what": "Exchange of ligands in the gas: Cl on Ir changes places with H on the Al of AlH(CH3)2.", "about": "One reaction of two uncharged molecules in the gas. The first is a precursor for atomic layer or chemical vapour deposition, a fragment of one or the product of its earlier exchanges, and the other a co-reactant, etchant, by-product or radical that it may meet. Such reactions run where doses overlap, and are only analogues of those on a surface. The reaction was listed by rule, so the same pair may react faster in another way, and its molecules may never have been made. Each is taken as a monomer, though some, such as BH3 and many of Al's, dimerise. Formulas show which atoms are joined, and no multiple bonds.", "method": {"program": "PySCF 2.15.1, in Gaussian basis sets with density fitting. Elements beyond Kr have scalar-relativistic core potentials, and lighter ones no relativity.", "search": "The learned potential OrbMol-v2 searched each molecule's shapes, conformers and spins. It sought the path from random guesses with the bonds half made, and by drawing the free molecules together, and followed each saddle down on both sides. Isomers of one complex are taken to interconvert freely.", "structures": "The lowest few forms of each molecule and the lowest path's saddles were relaxed in ωB97X-D3(BJ), in def2-TZVP with def2-SVP on C and H. So were that path's intermediates, and the reactants' complex and the deepest one where the potential binds them by over 34 kJ/mol, in one whole spin. That functional also gave the harmonic vibrations (by finite differences), the dipoles, the Mayer bond orders and the Hirshfeld charges, whose free atoms are spherical, spin-restricted Hartree–Fock ones.", "energies": "Single points on those structures in def2-TZVPD, with no counterpoise correction. ωB97M-V is the main method, and each molecule has the spin that is lowest in it. Open shells are unrestricted, and so is a singlet saddle, pair's complex or molecule with a partly filled d shell, where ωB97X-D3(BJ) finds that lower. Those states were tested for stability only in that functional, from which the others start. The d⁰ molecules of Cr, Ru and Os were tested too, unless a doubt says otherwise, but are taken as open shells only where all four functionals prefer that by 8 kJ/mol or more, since exact exchange favours it. Other singlet molecules are restricted and untested. r²SCAN has no exact exchange, and usually puts barriers too low. Spin–orbit coupling is left out, but for the levels of free O, OH and halogen atoms, which are from separate first-order PBE0 runs in our DFT code.", "CCSD(T)": "On restricted Hartree–Fock orbitals with a frozen core, in def2-TZVPP, plus MP2's change on going to def2-QZVPP. It isn't extrapolated to a complete basis. Transition metals' outer s and p shells, and the d shells of Ga to Br and In to I, are correlated in these valence bases with no counterpoise correction, which overbinds their saddles and complexes (by up to 26 kJ/mol, or 39%, in a few tests in MP2).", "thermal_terms": "Ideal gases at 1 bar, of rigid rotors with unscaled harmonic vibrations, each in one conformer. The entropy of modes under about 100 cm⁻¹ is damped by Grimme's formula. All the methods share these terms.", "rates": "Transition-state theory from the free reactants over each saddle, with Eckart's tunnelling. That is in series with their meeting, as hard spheres 5 Å across, and with the products' parting, by detailed balance with such a meeting (or for a single product, with its falling apart at kT/h). They're forward rates, in the limit of high pressure, with any complex in a steady state. An error of 10 kJ/mol changes one eightfold at 300 °C. The shared entropies' error can be tenfold too, and isn't in the spread."}, "known_errors": ["Against measurements on small molecules, ωB97M-V missed three of our five marks. Its reaction enthalpies are off by 7 kJ/mol on average (8%) in 27 cases with no transition metal, which passed, and by 20 (24%) in 14 with one, which missed. Its 16 rates of abstraction are off threefold on average, which passed. Its 12 other rates are off twentyfold, and their changes between like cases by 106%, which missed. The worst are its only two of transition metals: Ti(NMe2)4 with NH3 is ten million times too slow, for no known reason, and Fe(CO)4 with H2, which changes spin, 20,000 times too fast. Its 20 activation energies are off by 7 kJ/mol (42%), which missed. In that order CCSD(T), which lacks that Ti case, is off by 6%, 16%, elevenfold, eightfold and 21%. Four more cases have no calculated rate. Nearly all the rates are of silanes and germanes, and none is of Mo, W, Ru, Rh or Ir, nor of an exchange between centres, a silylation, an addition to an oxo or a transfer of O.", "In 47 random cases with a rate, most of them small, a separate search from other random starts gave one over ten times higher in 1 (2%), by 300,000 times, and over ten times lower in 2.", "DFT refines only the potential's lowest saddle for a stage, unless that fails. "], "molecules": {"IrCl(CO)3": {"spin": "singlet", "reacting_bonds": ["Ir–Cl 2.33 Å, order 0.75"], "charges_e": ["Ir -0.00"], "dipole_D": 2.78, "symmetry_number": 2}, "AlH(CH3)2": {"spin": "singlet", "reacting_bonds": ["Al–H 1.59 Å, order 0.94"], "charges_e": ["Al +0.55"], "dipole_D": 0.75, "symmetry_number": 2}, "IrH(CO)3": {"spin": "singlet", "reacting_bonds": ["Ir–H 1.65 Å, order 0.78"], "charges_e": ["Ir -0.10"], "dipole_D": 0.53, "symmetry_number": 2}, "Al(CH3)2Cl": {"spin": "singlet", "reacting_bonds": ["Al–Cl 2.11 Å, order 1.14"], "charges_e": ["Al +0.58"], "dipole_D": 2.18, "symmetry_number": 2}}, "reaction_enthalpy_at_298_K_kJ_mol": {"ωB97M-V": -103.9, "PW6B95-D3(BJ)": -102.6, "PBE0-D3(BJ)": -105.1, "r²SCAN-D4": -107.3, "CCSD(T)": -101.2, "range": "6.1 kJ/mol, 6% of their mean size", "signs": "agree"}, "of_which_zero_point_kJ_mol": 2.7, "reaction_entropy_at_298_K_J_mol_K": 6.9, "ωB97M-V_reaction_free_energy_at_1_bar_kJ_mol": {"100 °C": -106.7, "200 °C": -107.6, "300 °C": -108.6, "400 °C": -109.6}, "paths": [{"whole_spin": "singlet", "tries": 64, "path": "The lowest found. A lower one may exist.", "stages": [{"no_barrier": "On the potential the free reactants can fall together into the products' complex with no barrier. ωB97X-D3(BJ) single points at 26 places on that approach, from +2 to -181 kJ/mol over those molecules in their lowest spins, show none over 4 kJ/mol, though one between two of them wouldn't show, and that functional and basis tend to bind more than ωB97M-V does."}], "lowest_complexes_found": [{"what": "an intermediate with both the old and the new bonds, off the path that was found", "enthalpy_over_the_free_reactants_at_298_K_kJ_mol": {"ωB97M-V": -170.0, "PW6B95-D3(BJ)": -166.1, "PBE0-D3(BJ)": -175.2, "r²SCAN-D4": -176.4, "range": "10.3 kJ/mol, 6% of their mean size", "signs": "agree"}, "entropy_at_298_K_J_mol_K": -177.9, "parting": ["Ir–Cl 2.63 Å, order 0.20", "Al–H 1.90 Å, order 0.26"], "forming": ["Ir–H 1.67 Å, order 0.57", "Al–Cl 2.21 Å, order 0.88"], "other_bonds_between_the_two": ["Ir–Al 2.75 Å, order 0.20"], "charge_on_the_first_reactants_atoms_e": 0.0}]}], "rates": {"no_saddle": "The methods enter only by the reaction's free energy, so their agreement says nothing of the rate's error.", "°C": [100, 200, 300, 400], "log10_rate_constant_cm3_per_molecule_and_s": {"hard spheres": [-9.5, -9.4, -9.4, -9.4]}, "ωB97M-V_log10_chance_per_collision": [0.0, 0.0, 0.0, 0.0], "ωB97M-V_limited_at_300_°C_by": "the reactants' meeting, so this is only a ceiling, and the need to line up can make the real rate far lower"}, "run_times": ["search over shapes, conformers and spins, with the learned potential OrbMol-v2, 4 runs (8 to 10 atoms): 15 to 33 s each on 4 vCPUs (AMD EPYC).", "ωB97X-D3(BJ) relaxations and vibrations, and single points in four functionals, in PySCF, 2 runs (8 atoms): 1,010 to 3,676 s each on 16 vCPUs (AMD EPYC, Intel Xeon).", "ωB97X-D3(BJ) relaxations and vibrations, and single points in four functionals, in PySCF, 2 runs (10 atoms): 106 to 141 s each on 4 vCPUs (AMD EPYC).", "search for a reaction's path, with the learned potential OrbMol-v2 (18 atoms): 571 s on 16 vCPUs (AMD EPYC).", "ωB97X-D3(BJ) single points along a path, in PySCF (18 atoms): 999 s on 16 vCPUs (AMD EPYC).", "ωB97X-D3(BJ) relaxation of a complex, its vibrations, and single points in four functionals, in PySCF (18 atoms): 1,550 s on 16 vCPUs (AMD EPYC).", "CCSD(T) in a triple-zeta basis, and MP2 in that and a quadruple-zeta one, in PySCF, 2 runs (8 atoms): 777 to 1,254 s each on 16 vCPUs (AMD EPYC, Intel Xeon).", "CCSD(T) in a triple-zeta basis, and MP2 in that and a quadruple-zeta one, in PySCF (10 atoms): 158 s on 4 vCPUs (AMD EPYC).", "CCSD(T) in a triple-zeta basis, and MP2 in that and a quadruple-zeta one, in PySCF (10 atoms): 167 s on 8 vCPUs (AMD EPYC)."]}